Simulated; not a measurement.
{"reaction": "WCl5 + CH3CH2OH → W(CH3CH2O)Cl4 + HCl", "what": "Protolysis in the gas: the CH3CH2O of CH3CH2OH takes the place of Cl on W, and that leaves with its H.", "about": "One reaction of two uncharged molecules in the gas. The first is a precursor for atomic layer or chemical vapour deposition, a fragment of one or the product of its earlier exchanges, and the other a co-reactant, etchant, by-product or radical that it may meet. Such reactions run where doses overlap, and are only analogues of those on a surface. The reaction was listed by rule, so the same pair may react faster in another way, and its molecules may never have been made. Each is taken as a monomer, though some, such as BH3 and many of Al's, dimerise. Formulas show which atoms are joined, and no multiple bonds.", "method": {"program": "PySCF 2.15.1, in Gaussian basis sets with density fitting. Elements beyond Kr have scalar-relativistic core potentials, and lighter ones no relativity.", "search": "The learned potential OrbMol-v2 searched each molecule's shapes, conformers and spins. It sought the path from random guesses with the bonds half made, and by drawing the free molecules together, and followed each saddle down on both sides. Isomers of one complex are taken to interconvert freely.", "structures": "The lowest few forms of each molecule and the lowest path's saddles were relaxed in ωB97X-D3(BJ), in def2-TZVP with def2-SVP on C and H. So were that path's intermediates, and the reactants' complex and the deepest one where the potential binds them by over 34 kJ/mol, in one whole spin. That functional also gave the harmonic vibrations (by finite differences), the dipoles, the Mayer bond orders and the Hirshfeld charges, whose free atoms are spherical, spin-restricted Hartree–Fock ones.", "energies": "Single points on those structures in def2-TZVPD, with no counterpoise correction. ωB97M-V is the main method, and each molecule has the spin that is lowest in it. Open shells are unrestricted, and so is a singlet saddle, pair's complex or molecule with a partly filled d shell, where ωB97X-D3(BJ) finds that lower. Those states were tested for stability only in that functional, from which the others start. The d⁰ molecules of Cr, Ru and Os were tested too, unless a doubt says otherwise, but are taken as open shells only where all four functionals prefer that by 8 kJ/mol or more, since exact exchange favours it. Other singlet molecules are restricted and untested. r²SCAN has no exact exchange, and usually puts barriers too low. Spin–orbit coupling is left out, but for the levels of free O, OH and halogen atoms, which are from separate first-order PBE0 runs in our DFT code.", "CCSD(T)": "On restricted Hartree–Fock orbitals with a frozen core, in def2-TZVPP, plus MP2's change on going to def2-QZVPP. It isn't extrapolated to a complete basis. Transition metals' outer s and p shells, and the d shells of Ga to Br and In to I, are correlated in these valence bases with no counterpoise correction, which overbinds their saddles and complexes (by up to 26 kJ/mol, or 39%, in a few tests in MP2).", "thermal_terms": "Ideal gases at 1 bar, of rigid rotors with unscaled harmonic vibrations, each in one conformer. The entropy of modes under about 100 cm⁻¹ is damped by Grimme's formula. All the methods share these terms.", "rates": "Transition-state theory from the free reactants over each saddle, with Eckart's tunnelling. That is in series with their meeting, as hard spheres 5 Å across, and with the products' parting, by detailed balance with such a meeting (or for a single product, with its falling apart at kT/h). They're forward rates, in the limit of high pressure, with any complex in a steady state. An error of 10 kJ/mol changes one eightfold at 300 °C. The shared entropies' error can be tenfold too, and isn't in the spread."}, "known_errors": ["Against measurements on small molecules, ωB97M-V missed three of our five marks. Its reaction enthalpies are off by 7 kJ/mol on average (8%) in 27 cases with no transition metal, which passed, and by 20 (24%) in 14 with one, which missed. Its 16 rates of abstraction are off threefold on average, which passed. Its 12 other rates are off twentyfold, and their changes between like cases by 106%, which missed. The worst are its only two of transition metals: Ti(NMe2)4 with NH3 is ten million times too slow, for no known reason, and Fe(CO)4 with H2, which changes spin, 20,000 times too fast. Its 20 activation energies are off by 7 kJ/mol (42%), which missed. In that order CCSD(T), which lacks that Ti case, is off by 6%, 16%, elevenfold, eightfold and 21%. Four more cases have no calculated rate. Nearly all the rates are of silanes and germanes, and none is of Mo, W, Ru, Rh or Ir, nor of an exchange between centres, a silylation, an addition to an oxo or a transfer of O.", "In 47 random cases with a rate, most of them small, a separate search from other random starts gave one over ten times higher in 1 (2%), by 300,000 times, and over ten times lower in 2.", "DFT refines only the potential's lowest saddle for a stage, unless that fails. "], "molecules": {"WCl5": {"spin": "doublet", "reacting_bonds": ["W–Cl 2.30 Å, order 1.10"], "charges_e": ["W +0.51"], "dipole_D": 0.77, "symmetry_number": 6}, "CH3CH2OH": {"spin": "singlet", "reacting_bonds": ["H–O 0.96 Å, order 0.98"], "dipole_D": 1.66, "symmetry_number": 1}, "W(CH3CH2O)Cl4": {"spin": "doublet", "reacting_bonds": ["W–O 1.79 Å, order 1.32"], "charges_e": ["W +0.58"], "dipole_D": 4.71, "symmetry_number": 1}, "HCl": {"spin": "singlet", "reacting_bonds": ["H–Cl 1.28 Å, order 0.99"], "dipole_D": 1.26, "symmetry_number": 1}}, "reaction_enthalpy_at_298_K_kJ_mol": {"ωB97M-V": -56.2, "PW6B95-D3(BJ)": -46.7, "PBE0-D3(BJ)": -45.3, "r²SCAN-D4": -48.6, "CCSD(T)": -58.3, "range": "13.0 kJ/mol, 25% of their mean size", "signs": "agree"}, "of_which_zero_point_kJ_mol": -9.5, "reaction_entropy_at_298_K_J_mol_K": -11.6, "ωB97M-V_reaction_free_energy_at_1_bar_kJ_mol": {"100 °C": -51.5, "200 °C": -49.8, "300 °C": -48.2, "400 °C": -46.6}, "paths": [{"whole_spin": "doublet", "tries": 168, "path": "The lowest that one search found. A lower one may exist.", "another_search": "Those tries were in two searches, of which the other gave a path that DFT didn't confirm whole.", "stages": [{"saddle_between": "the reactants' complex and the products' complex, by descents on the potential, whose saddle is like this one", "imaginary_mode_cm-1": "879i", "enthalpy_over_the_free_reactants_at_298_K_kJ_mol": {"ωB97M-V": -17.7, "PW6B95-D3(BJ)": -12.1, "PBE0-D3(BJ)": -18.5, "r²SCAN-D4": -27.0, "range": "14.9 kJ/mol, 79% of their mean size", "signs": "agree"}, "of_which_zero_point_kJ_mol": -9.2, "entropy_at_298_K_J_mol_K": -167.0, "parting": ["W–Cl 2.62 Å, order 0.48", "H–O 1.35 Å, order 0.27"], "forming": ["W–O 1.96 Å, order 0.84", "H–Cl 1.45 Å, order 0.65"], "charge_on_the_first_reactants_atoms_e": -0.12, "spin_on_them": 1.0, "structure_Å": "W 0.00 0.00 0.00; Cl -1.77 -1.29 -0.51; Cl 1.40 -1.84 -0.21; Cl 2.10 1.56 0.02; Cl -1.33 1.88 0.08; Cl 0.19 -0.04 2.23; C 0.91 0.56 -4.20; H 1.04 -0.06 -5.09; H 1.80 1.20 -4.09; H 0.04 1.21 -4.35; C 0.73 -0.33 -2.98; H -0.17 -0.96 -3.07; H 1.59 -0.98 -2.80; O 0.54 0.50 -1.81; H 1.54 1.21 -1.27"}], "lowest_complexes_found": [{"what": "the reactants' complex", "enthalpy_over_the_free_reactants_at_298_K_kJ_mol": {"ωB97M-V": -87.7, "PW6B95-D3(BJ)": -82.6, "PBE0-D3(BJ)": -82.3, "r²SCAN-D4": -84.7, "range": "5.4 kJ/mol, 6% of their mean size", "signs": "agree"}, "entropy_at_298_K_J_mol_K": -156.8, "parting": ["W–Cl 2.33 Å, order 1.01", "H–O 0.97 Å, order 0.92"], "forming": ["W–O 2.20 Å, order 0.40", "H–Cl 2.60 Å, order 0.03"], "charge_on_the_first_reactants_atoms_e": -0.26, "spin_on_them": 0.98}]}], "rates": {"°C": [100, 200, 300, 400], "log10_rate_constant_cm3_per_molecule_and_s": {"ωB97M-V": [-12.7, -13.1, -13.3, -13.4], "PW6B95-D3(BJ)": [-13.5, -13.7, -13.8, -13.8], "PBE0-D3(BJ)": [-12.6, -13.0, -13.2, -13.4], "r²SCAN-D4": [-11.4, -12.1, -12.4, -12.7], "range": [2.1, 1.6, 1.4, 1.1]}, "ωB97M-V_log10_chance_per_collision": [-3.2, -3.7, -3.9, -4.1], "ωB97M-V_limited_at_300_°C_by": "a saddle", "ωB97M-V_tunnelling_factor_at_the_highest_saddle": [1.0, 1.0, 1.0, 1.0]}, "doubts": ["An open 5d shell has strong spin–orbit coupling, which is left out, and can move these energies by tens of kJ/mol.", "Some of these results are doubtful; see the notes after them."], "notes_on_the_results": {"doubts": ["Its highest saddle lies below the free reactants in electronic energy, where transition-state theory overstates the rate. No barrier was sought on the way into the complex before it."]}, "run_times": ["search over shapes, conformers and spins, with the learned potential OrbMol-v2, 4 runs (2 to 13 atoms): 10 to 75 s each on 4 vCPUs (AMD EPYC, Intel Xeon).", "ωB97X-D3(BJ) relaxations and vibrations, and single points in four functionals, in PySCF (6 atoms): 1,793 s on 16 vCPUs (AMD EPYC).", "ωB97X-D3(BJ) relaxations and vibrations, and single points in four functionals, in PySCF, 2 runs (2 to 9 atoms): 8 to 112 s each on 4 vCPUs (AMD EPYC, Intel Xeon).", "ωB97X-D3(BJ) relaxations and vibrations, and single points in four functionals, in PySCF (13 atoms): 4,854 s on 8 vCPUs (AMD EPYC).", "search for a reaction's path, with the learned potential OrbMol-v2, 2 runs (15 atoms): 277 to 459 s each on 16 vCPUs (AMD EPYC).", "ωB97X-D3(BJ) saddle search and vibrations, and single points in four functionals, in PySCF (15 atoms): 2,310 s on 16 vCPUs (Intel Xeon).", "ωB97X-D3(BJ) relaxation of a complex, its vibrations, and single points in four functionals, in PySCF, 2 runs (15 atoms): 4,509 to 4,641 s each on 16 vCPUs (AMD EPYC).", "ωB97X-D3(BJ) single points along a path, in PySCF (15 atoms): 3,232 s on 16 vCPUs (AMD EPYC).", "CCSD(T) in a triple-zeta basis, and MP2 in that and a quadruple-zeta one, in PySCF (6 atoms): 5,439 s on 16 vCPUs (AMD EPYC).", "CCSD(T) in a triple-zeta basis, and MP2 in that and a quadruple-zeta one, in PySCF, 2 runs (2 to 9 atoms): 4 to 73 s each on 4 vCPUs (AMD EPYC, Intel Xeon).", "CCSD(T) in a triple-zeta basis, and MP2 in that and a quadruple-zeta one, in PySCF (13 atoms): 20,085 s on 32 vCPUs (AMD EPYC)."]}